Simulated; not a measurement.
{"what": "One N atom of 25 eV hits bare Si(100), with buckled dimers (p(2×2)), along the normal, as an ion from a plasma would", "aimed_at": "point 1 of an evenly scattered sequence", "series": "Other records change one of the energy, the projectile, the angle, the aim and the surface.", "method": "Born–Oppenheimer dynamics on r²SCAN forces from plane-wave PAW DFT in VASP, at a cutoff of 400 eV, with the PAW files Si_GW, H_GW and N_GW_new, the Γ point, Gaussian smearing of 0.08 eV and no dipole correction. Our script moved the atoms by velocity Verlet, with a varying time step. The slab was relaxed in r²SCAN, to forces of 0.04 eV/Å, and starts at rest, with no thermal or zero-point motion. The N arrives as a neutral atom with 25 eV far from the surface, and stands for an ion that has been neutralised on its way in. It starts spin-polarised, and the total spin is free to change. A lower spin is tried as it nears an atom, and is taken once it's the lower state, with the difference going into the projectile's motion. The atoms at the slab's back are on weak springs, with friction and a mass of at least 16 daltons, so that they take up the shock as a deep solid would. Atoms over 6.1 Å to the side of the first contact have a weaker friction, which takes up what would have spread sideways, unless the projectile has touched them or they're off their sites. Spin-polarised states are tried as atoms come loose. They're also tried every 70 steps while a bond is broken. From 54 fs on, up to 32 more trials come every four steps while a recoil of B, C, N, O, S, Se, Mo or W that has been torn from its bonds has no moment, or has come back with a high spin (when a lower one is tried), and up to 20 of them every ten steps while a bond is broken and there's no spin. A torn recoil counts as loose. If a trial's state is lower, and the atom or group that gains the moment is loose, that gets the difference back as motion, having been pulled back by too high a state. Otherwise the difference is lost. Whatever comes clear of the slab is taken out of the cell, and its energy is corrected for the rest of its way by calculating it and the slab apart. The run ends 60 fs after the last atom had 1 eV or was on its way out, or at a limit of time or steps. It goes on for up to 510 fs after the hardest collision while a halogen, or a projectile heavier than He, is driven in and most of the energy is potential, since it may then rebound. If a bond has changed, an atom other than H is over 2 Å from its place, or the slab has gained or lost an atom, it's then relaxed with its back held, which is a sudden quench. Any fall to another spin state that VASP made by itself, between trials, counts in the total's error.", "surface": "The slab was cut from the bulk crystal, with 7 atomic layers and an H-capped back. The lowest 2 layers and their H are held. The p(2×2) buckling stands in for the real face's closely related c(4×2). For this impact it was repeated sideways, to 2 times the area and thickened by 2.7 Å of its crystal. The cell is Si₁₄₄H₃₂, over 236 Å², and 11.9 Å thick. Here only 64 atoms count as its back, and the rest are free.", "known_errors": "This is one trajectory, and no yield or mean. The first collision changes smoothly with the aim and the energy, but what leaves and what damage stays can change wholly with a shift of a few tenths of an Å, as a real surface's vibrations would bring. The surface is undamaged, where one under a plasma is soon disordered. The electrons stay in their ground state, so an ion's neutralisation energy and any heating of the electrons are left out. Along the part of its path that lies no more than 1 Å outside the slab, Lindhard and Scharff's formula puts the projectile's loss to them at 1.9 eV (8% of its energy), which is only a rough guide for so slow an atom. A real atom needs spin–orbit coupling to change its total spin, and so may well keep it through a collision in which this one loses it. The usual cells' sizes and frictions were tested with the learned potential NEP89 and a ZBL repulsion, on 780 impacts of Ar at 25 to 75 eV on 13 surfaces, against cells of about 800 to 1,500 atoms, which for the amorphous ones were wider but no deeper. The projectile's fate was the same in 97%, and the energy that it kept differed by a mean 0.4% of the impact's. Where either cell lost an atom off its top, both lost as many in about 70%. The counts of broken bonds differed by 28% of their mean. This sort of impact hasn't been checked against measurements.", "depths": "Depths count down from the host's top, which is the highest atom of its own elements in the slab at rest, outside any loose molecule, and are negative above that. Bonds are judged by distance.", "first_atoms_near_the_line_of_flight_in_r²SCAN": [{"atom": "Si", "depth_Å": 0.0, "off_the_line_by_Å": 1.79, "bonded_to": "3 Si", "its_shortest_bond_Å": 2.32}, {"atom": "Si", "depth_Å": 1.43, "off_the_line_by_Å": 0.84, "bonded_to": "4 Si", "its_shortest_bond_Å": 2.33}, {"atom": "Si", "depth_Å": 2.67, "off_the_line_by_Å": 1.49, "bonded_to": "4 Si", "its_shortest_bond_Å": 2.38}, {"atom": "Si", "depth_Å": 4.08, "off_the_line_by_Å": 1.92, "bonded_to": "4 Si", "its_shortest_bond_Å": 2.37}], "outcome_in_r²SCAN": "The N stays, and once relaxed lies 2.7 Å beneath the host's top, bonded to 4 Si (1.81 to 1.95 Å). Nothing leaves within 324 fs. Once relaxed, atoms of the slab that have moved by over 1 Å: 7 Si (the deepest began 4.1 Å beneath the host's top), of which 1 took a like atom's place. The furthest move is 2.87 Å. Bonds between its remaining atoms that are broken: 14 Si–Si. New ones: 15 Si–Si (2.26 to 2.55 Å).", "the_trajectory_in_r²SCAN": {"fs": 324, "steps": 197, "the_projectile's_greatest_depth_Å": 3.73, "its_closest_approaches_Å": {"Si": 1.18}, "falls_to_a_lower_electronic_state": ["0.01 eV at 10 fs, to a lower spin, of which 0.01 went back into motion"], "greatest_kinetic_energy_of_one_of_the_slab's_atoms_eV": {"Si": {"in_the_trajectory": 11.0, "from_a_head-on_collision_of_two_free_atoms": 22.2}}, "where_the_energy_is_at_the_end_eV": {"the_motion_of_all_that_left": 0.0, "the_motion_of_all_that_stayed": 8.23, "potential_energy": 11.24, "taken_up_by_friction": 5.21, "lost_by_the_total's_error": 0.32}, "some_steps": {"columns": ["fs", "the projectile's depth, Å", "its kinetic energy, eV", "its nearest atom, Å", "the slab's kinetic energy, eV", "the potential energy, eV"], "rows": [[0.5, -2.96, 25.05, "Si 3.46", 0.0, -0.05], [3.9, -2.33, 25.14, "Si 2.94", 0.0, -0.15], [7.3, -1.7, 25.49, "Si 2.46", 0.0, -0.5], [10.6, -1.07, 26.29, "Si 2.07", 0.02, -1.33], [13.9, 27.86, "Si 1.78", 0.06, -2.98], [17.1, 0.19, 27.47, "Si 1.49", 0.09, -2.66], [20.1, 0.71, 15.9, "Si 1.18", 2.43, 6.65], [20.7, 0.79, 14.7, "Si 1.19", 4.08, 6.18], [37.9, 2.26, 12.88, "Si 1.40", 8.15, 3.73], [80.0, 3.34, 1.93, "Si 1.67", 9.3, 13.47], [183.1, 2.64, 0.33, "Si 1.74", 8.44, 13.92], [318.1, 2.65, 0.18, "Si 1.73", 8.41, 11.0]]}}, "the_hardest_collision": {"about": "The step with the greatest force on the projectile, before anything had left. Its potential energy counts from the slab at rest and the projectile far away, and is a single point in each method on r²SCAN's structures. ", "fs": 20.1, "depth_Å": 0.71, "nearest_atom": "Si", "distance_Å": 1.18, "r²SCAN_force_eV_per_Å": 61.5, "the_projectile's_kinetic_energy_eV": 15.9, "potential_energy_eV": {"r²SCAN": 6.65, "r²SCAN+rVV10": 6.58, "PBEsol": 5.86, "RPBE": 6.98}, "the_methods'_spread": "1.12 eV, which is 4% of the impact's energy"}, "afterwards": {"about": "The slab was relaxed in r²SCAN to forces of 0.04 eV/Å, which can leave a few tenths of an eV of strain. The lasting energy is that of this slab over the untouched slab's and the free projectile's. The other methods' are single points on r²SCAN's structures. One k-point couples the damage to its periodic images, so each method's value includes +0.96 eV, by which a shifted 2×2 mesh changes r²SCAN's on the same structures.", "methods_on_its_sign": "they disagree", "starting_places_with_no_like_atom_within_1_Å": "6 Si", "net_moment_before_and_after_μB": [0.0, 1.0], "the_projectile's_place": "-3.53 0.23 -2.72", "the_furthest_moves_of_over_1_Å": ["Si from -1.78 -0.08 0.00 to 0.42 0.96 -1.50", "Si from -0.12 0.83 -1.43 to 2.56 0.46 -2.33", "Si from 1.39 -0.53 -2.67 to -0.38 -1.32 -1.74", "Si from -1.33 -3.25 -2.67 to -2.02 -4.78 -2.35", "Si from 0.04 -4.76 -1.45 to -0.68 -3.66 -0.79", "Si from -5.40 0.67 -1.45 to -5.91 1.53 -0.46", "Si from 2.73 0.85 -4.08 to 2.13 0.19 -4.54"]}, "starting_structure": {"about": "36 atoms at and beneath the first contact, relaxed in r²SCAN. All places are in Cartesian Å, with x and y from the aim, and z from the host's top. The line of flight crosses x = y = 0 at z = 1.99.", "cell": [[10.872, 10.872, 0.0], [-10.872, 10.872, 0.0], [0.0, 0.0, 25.9]], "r²SCAN_gap_on_these_k-points_eV": 0.43, "atoms": ["Si -1.78 -0.08 0.00", "Si -0.88 4.45 -0.01", "Si 4.55 -0.98 -0.01", "Si -4.76 -2.54 -0.70", "Si 0.69 2.89 -0.71", "Si 2.09 -3.95 -0.71", "Si -3.34 1.48 -0.71", "Si -0.12 0.83 -1.43", "Si -2.70 -1.73 -1.43", "Si 2.74 3.70 -1.44", "Si 2.91 -1.90 -1.45", "Si -2.53 3.54 -1.45", "Si 0.04 -4.76 -1.45", "Si -5.40 0.67 -1.45", "Si 5.47 0.67 -1.45", "Si 0.04 6.11 -1.45", "Si -1.33 -3.25 -2.67", "Si 1.39 -0.53 -2.67", "Si 4.11 2.19 -2.68", "Si -1.32 2.18 -2.98", "Si -4.04 -0.53 -2.98", "Si 1.39 4.90 -2.98", "Si 4.11 -3.25 -2.98", "Si 1.39 -5.97 -2.98", "Si 0.05 -1.92 -4.08", "Si 2.73 0.85 -4.08", "Si -2.71 -4.59 -4.08", "Si -2.66 0.81 -4.31", "Si 0.01 3.57 -4.31", "Si 2.77 -4.63 -4.31", "Si -1.27 -0.59 -5.55", "Si 1.41 2.17 -5.55", "Si 1.37 -3.23 -5.55", "Si 4.05 -0.48 -5.55", "Si -4.06 2.20 -5.55", "Si 0.05 0.81 -6.90"]}, "run_times": ["r²SCAN relaxation in VASP (176 atoms): 1,310 s on 32 vCPUs (Intel Xeon).", "single points of a free atom or molecule in VASP, in several spin states (r²SCAN) (1 atoms): 36 s on 16 vCPUs (AMD EPYC).", "a leg of a r²SCAN trajectory in VASP, 7 runs (177 atoms): 5,860 to 8,390 s each on 32 vCPUs (AMD EPYC, Intel Xeon).", "r²SCAN relaxation in VASP, after an impact (177 atoms): 5,642 s on 32 vCPUs (Intel Xeon).", "single points in VASP (r²SCAN, r²SCAN+rVV10, PBEsol, RPBE), 3 runs (176 to 177 atoms): 286 to 924 s each on 32 vCPUs (AMD EPYC, Intel Xeon).", "single points of a free atom or molecule in VASP, in several spin states (r²SCAN, r²SCAN+rVV10, PBEsol, RPBE) (1 atoms): 65 s on 16 vCPUs (AMD EPYC).", "single point in VASP (r²SCAN), 2 runs (176 to 177 atoms): 540 to 1,252 s each on 32 vCPUs (Intel Xeon).", "r²SCAN single point in VASP, with Bader's charges by critic2 (176 atoms): 283 s on 32 vCPUs (AMD EPYC)."]}